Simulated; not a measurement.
{"formula": "Y5Pt2As", "space_group": "I4/mcm", "property": "Bader charges", "method": {"name": "r²SCAN, with Bader's analysis of an all-electron density by linearised augmented plane waves (LAPW), on the structure that was relaxed by PAW", "program": "The DFT code, after a first analysis in the DFT code", "known_error": "LAPW is used since a first analysis by PAW showed a very flat density between the atoms. There a small change of the density can create, remove or multiply the electrons outside the atoms, and the DFT code warns that even a small error or strain can change an atom's charge by over 1 e. We give no figure for LAPW's own error, and these values are for one functional, one volume and one k-mesh, and for its default basis. A larger basis can still change or remove a faint maximum."}, "notes": ["Sites are numbered by element in the order of the structure's list, and are given only where an element's atoms differ by 0.05 e or more.", "A Bader charge is not an oxidation state: in a salt it's usually smaller, and in an alloy it also counts how the atoms share the space.", "Our own script averages the atoms' charges, and gives any maximum of the density on a bond between two like atoms of a non-metal or metalloid to those atoms.", "Electrons between the atoms, as in an electride, count as an atom's unless the density has a maximum there.", "The values leave out spin–orbit coupling."], "structure": {"cell": {"a": 7.685, "c": 13.253}, "sites": [["Y", "4c", 0, 0, 0], ["Y", "16l", 0.1586, 0.6586, 0.1428], ["Pt", "8h", 0.3624, 0.8624, 0], ["As", "4a", 0, 0, 0.25]], "relaxed_in": "r²SCAN", "starting_structure": "a guess, made by putting other elements into a known structure and scaling its cell"}, "values": {"mean_charges_e": {"Y": 1.48, "Pt": -2.54, "As": -2.13}, "charges_of_unlike_sites_e": {"Y1": 1.56, "Y2": 1.46}, "mean_basin_volumes_Å3": {"Y": 17.9, "Pt": 33.7, "As": 36.8}, "electrons_outside_the_atoms_per_formula_unit": 0.2}, "ground_state": {"method": "r²SCAN", "program": "dft", "energy_above_hull_meV_per_atom": 88, "magnetic_order": "none"}, "notes_on_the_results": {"notes": ["The density has maxima away from the nuclei, whose 0.20 electrons per formula unit belong to no atom.", "Those maxima are faint: on the way to a nearby nucleus the density falls by at most 0.74%. The charges of a formula unit's atoms add up to the electrons outside the atoms, and so depend on them too.", "No other run in this record confirms LAPW's figures."]}, "run_times": {"this_property": ["r²SCAN single point with Bader charges (16 atoms, 245 k-points): 59 s on 4 vCPUs (Intel Xeon).", "r²SCAN all-electron LAPW single point with Bader charges (16 atoms, 245 k-points): 4.1 min on 4 vCPUs (Intel Xeon).", "Together these used 20 vCPU-minutes."]}}